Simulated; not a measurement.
{"series": "Single impacts of an atom at 5 eV on a monolayer of MoS₂, along the normal, aimed at a point 0.1 Å from the highest Mo atom", "what_changes": "the projectile", "about": "These values are gathered from the members' own records, and the series may have further members that aren't given here. A pair of members is compared in the methods that have both. The methods disagree on it if two put it in opposite orders, each by more than any stated margin, and it's otherwise too close to tell if one is within that margin. Signs are counted likewise. A percentage is null where the mean size is within the margin. Agreement between methods doesn't show that they're right.", "quantities": [{"quantity": "the share of its energy that the projectile takes away, in %", "methods_and_checks": ["Each value is from one trajectory of a neutral atom into a slab at rest, by Born–Oppenheimer dynamics in VASP in the functional that is named. It hasn't been checked against measurements. The periodic cells are small, which can change what leaves and the damage. Such cells were tested against much larger ones with Ar, on a learned potential. Where either cell lost an atom off its top, both lost as many in about 70%. The counts of broken bonds differed by 28% of their mean. Bonds are judged by distance."], "members": [{"member": "H", "note": "In r²SCAN: The H is reflected, and keeps 4.70 eV (94.0% of its energy). Nothing else leaves within 86 fs. No bond is left broken or new.", "r²SCAN": 94.0}, {"member": "O", "note": "In r²SCAN: The O stays, and once relaxed lies 1.4 Å above the host's top, bonded to 1 S (1.48 Å). Nothing leaves within 565 fs. Once relaxed, the slab's remaining atoms are within 0.1 Å of their places, and no bond between them is broken or new. Its own record lists a doubt.", "r²SCAN": 0.0}, {"member": "F", "note": "In r²SCAN: The F stays, and once relaxed lies 1.8 Å above the host's top, bonded to 1 S (1.87 Å). Nothing leaves within 678 fs. Once relaxed, the slab's remaining atoms are within 0.1 Å of their places, and no bond between them is broken or new.", "r²SCAN": 0.0}, {"member": "Cl", "note": "In r²SCAN: The Cl is reflected, and keeps 1.41 eV (28.2% of its energy). Nothing else leaves within 222 fs. No bond is left broken or new.", "r²SCAN": 28.2}]}, {"quantity": "the projectile's greatest depth beneath the host's highest atom, in Å", "methods_and_checks": ["Each value is from one trajectory of a neutral atom into a slab at rest, by Born–Oppenheimer dynamics in VASP in the functional that is named. It hasn't been checked against measurements."], "members": [{"member": "H", "r²SCAN": 0.45}, {"member": "O", "note": "Its own record lists a doubt.", "r²SCAN": -0.02}, {"member": "F", "r²SCAN": -0.28}, {"member": "Cl", "r²SCAN": -1.1}]}, {"quantity": "the greatest kinetic energy of any of the slab's atoms, in eV", "methods_and_checks": ["Each value is from one trajectory of a neutral atom into a slab at rest, by Born–Oppenheimer dynamics in VASP in the functional that is named. It hasn't been checked against measurements."], "members": [{"member": "H", "r²SCAN": 0.22}, {"member": "O", "note": "Its own record lists a doubt.", "r²SCAN": 3.35}, {"member": "F", "r²SCAN": 2.15}, {"member": "Cl", "r²SCAN": 0.75}]}, {"quantity": "the potential energy at the step with the greatest force on the projectile, in eV", "methods_and_checks": ["Single points in VASP on structures from one r²SCAN trajectory for each member, counted from the slab at rest and the projectile far away. All the methods share those structures, and what an impact leaves is partly chance, so their agreement doesn't make a jump between members a trend. No such energy has been checked against a measurement."], "members": [{"member": "H", "r²SCAN": 4.93, "r²SCAN+rVV10": 4.9, "PBEsol": 4.72, "RPBE": 5.14}, {"member": "O", "note": "Its own record lists a doubt.", "r²SCAN": 1.83, "r²SCAN+rVV10": 1.76, "PBEsol": 0.97, "RPBE": 2.13}, {"member": "F", "r²SCAN": 2.95, "r²SCAN+rVV10": 2.88, "PBEsol": 2.36, "RPBE": 3.03}, {"member": "Cl", "r²SCAN": 3.64, "r²SCAN+rVV10": 3.46, "PBEsol": 2.7, "RPBE": 3.91}], "agreement": {"margin": 0.2, "all methods": {"on_each_member's_sign": {"agree": 4, "disagree": 0}, "on_each_pair's_order": {"agree": 6, "disagree": 0}}, "r²SCAN+rVV10 against r²SCAN": {"on_each_member's_sign": {"agree": 4, "disagree": 0}, "on_each_pair's_order": {"agree": 6, "disagree": 0}, "mean_difference": -0.0875, "mean_absolute_difference_as_percent_of_the_mean_size": 2.6, "mean_absolute_difference_in_changes_between_members_as_percent_of_their_mean_size": 4.5}, "PBEsol against r²SCAN": {"on_each_member's_sign": {"agree": 4, "disagree": 0}, "on_each_pair's_order": {"agree": 6, "disagree": 0}, "mean_difference": -0.65, "mean_absolute_difference_as_percent_of_the_mean_size": 19.5, "mean_absolute_difference_in_changes_between_members_as_percent_of_their_mean_size": 24.6}, "RPBE against r²SCAN": {"on_each_member's_sign": {"agree": 4, "disagree": 0}, "on_each_pair's_order": {"agree": 6, "disagree": 0}, "mean_difference": 0.215, "mean_absolute_difference_as_percent_of_the_mean_size": 6.4, "mean_absolute_difference_in_changes_between_members_as_percent_of_their_mean_size": 7.2}}}, {"quantity": "the lasting energy of the relaxed slab and of all that left it, in eV", "methods_and_checks": ["Single points in VASP on structures from one r²SCAN trajectory for each member, counted from the slab at rest and the projectile far away. All the methods share those structures, and what an impact leaves is partly chance, so their agreement doesn't make a jump between members a trend. No such energy has been checked against a measurement. The periodic cells are small, which can change what leaves and the damage. Such cells were tested against much larger ones with Ar, on a learned potential. Where either cell lost an atom off its top, both lost as many in about 70%. The counts of broken bonds differed by 28% of their mean. Bonds are judged by distance."], "members": [{"member": "H", "note": "No bond is left broken or new."}, {"member": "O", "note": "One k-point couples the damage to its periodic images, so each method's value includes +0.00 eV, by which a shifted 2×2 mesh changes r²SCAN's on the same structures. Its own record lists a doubt.", "r²SCAN": -3.27, "r²SCAN+rVV10": -3.35, "PBEsol": -3.99, "RPBE": -3.12}, {"member": "F", "note": "One k-point couples the damage to its periodic images, so each method's value includes +0.00 eV, by which a shifted 2×2 mesh changes r²SCAN's on the same structures.", "r²SCAN": -1.29, "r²SCAN+rVV10": -1.36, "PBEsol": -1.88, "RPBE": -1.32}, {"member": "Cl", "note": "No bond is left broken or new."}], "agreement": {"margin": 0.3, "all methods": {"on_each_member's_sign": {"agree": 2, "disagree": 0}, "on_each_pair's_order": {"agree": 1, "disagree": 0}}, "r²SCAN+rVV10 against r²SCAN": {"on_each_member's_sign": {"agree": 2, "disagree": 0}, "on_each_pair's_order": {"agree": 1, "disagree": 0}, "mean_difference": -0.075, "mean_absolute_difference_as_percent_of_the_mean_size": 3.3, "mean_absolute_difference_in_changes_between_members_as_percent_of_their_mean_size": 0.5}, "PBEsol against r²SCAN": {"on_each_member's_sign": {"agree": 2, "disagree": 0}, "on_each_pair's_order": {"agree": 1, "disagree": 0}, "mean_difference": -0.655, "mean_absolute_difference_as_percent_of_the_mean_size": 28.7, "mean_absolute_difference_in_changes_between_members_as_percent_of_their_mean_size": 6.6}, "RPBE against r²SCAN": {"on_each_member's_sign": {"agree": 2, "disagree": 0}, "on_each_pair's_order": {"agree": 1, "disagree": 0}, "mean_difference": 0.06, "mean_absolute_difference_as_percent_of_the_mean_size": 3.9, "mean_absolute_difference_in_changes_between_members_as_percent_of_their_mean_size": 9.1}}}]}